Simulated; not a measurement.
{"title": "H dissolved in RuAl, between its sites and at its vacancies", "series": ["H in intermetallic compounds, at vacancies", "H in intermetallic compounds, between the sites", "Light impurities in RuAl, at Al vacancies", "Light impurities in RuAl, at Ru vacancies", "Light impurities in RuAl, between the sites"], "method": "Plane-wave PAW DFT in VASP 6.6.1, in a neutral periodic cell of the ideal crystal, of fixed size, with no spin–orbit coupling. The supercells have no spin, though PBEsol tested the guest's main structures for a moment. The learned potentials PET-MAD-S 1.6 and PET-OMat-S 1.0 proposed structures and shaped the optimiser's steps, and give none of the values. r²SCAN relaxed them with quicker settings: a coarse 2×2×2 k-mesh, a smearing of 0.2 eV, a cutoff of 400 eV, and softer PAW datasets, some with fewer semicore shells. Those also gave the guest's force constants, by central differences with the host held still. Its final energies are single points at 500 eV, with the recommended or harder datasets, on a 5×5×5 mesh in the coarse mesh's density (Harris's energy), extrapolated from a smearing of 0.1 eV to none. For those each structure was given any symmetry that it had within 0.1 Å, and stretched to those datasets' lattice, which was relaxed at 800 eV. r²SCAN+rVV10, PBEsol and RPBE gave single points at those structures on the coarse mesh, stretched to each one's own lattice (for r²SCAN+rVV10 only to first order, by the pressure), and take r²SCAN's correction for the mesh and its force constants. Each relaxed its own gases and elements.", "search": "Each potential relaxed the guest from starts all over the crystal and within 2.8 Å of each vacancy, and shook the lowest forms. Forms with a neighbour of another element in the vacancy, and the guest at that neighbour's site, were also sought. r²SCAN screened the unlike low ones by single points, and relaxed the likeliest. A lower form can be missed, and the guest meets no other defect or guest. Twenty random cases were searched again, harder and from another seed but with the same potentials. They gave no lower interstitial, and one trap that was 0.04 eV lower. ", "definitions": "A solution energy is that of putting one guest atom in the crystal, in the lowest form found, and is positive where that costs energy. It's static unless it has the zero-point energies, of the guest and the gas alone. At a vacancy the guest may take the empty site or lie beside it, and the removed atom joins its own pure element (face-centred cubic Al; hexagonal close-packed Ru), so those energies are lower in a crystal that is poor in that element, and the sites are not for one equilibrium. A binding energy is that gained when an interstitial guest meets a vacancy that is already there. A solubility is the guests per host atom in equilibrium with 1 bar of each named gas, for an ideal gas and guests that don't meet. Above about −2 it only says how far the guest's activity must fall for the solution to be dilute, and any compound that the guest forms with the host would cap it. Values at a temperature count the guest's own harmonic vibrations and its equivalent places, but not the host's vibrations, expansion, melting or changes of phase, which can be worth a decade or two. A relaxation volume is the defect's swelling of the crystal at a fixed shape: the rise in the cell's pressure times its volume, over the bulk modulus for an even scaling of the perfect crystal. A free crystal's can differ much where the crystal is anisotropic or its atoms shift under pressure, and a small one even in sign. The strain energy is roughly what the even swelling would release, and hasn't been taken off.", "known_errors": "We found no sound measurement for this sort of guest and host, so these values are unchecked. In tests, a still finer mesh moved solution and binding energies by up to 0.07 eV (6%) in eight cases, harder datasets at 600 eV by up to 0.04 eV (1%) in six, and a self-consistent density moved five solution energies by up to 0.03 eV (1%). Seventeen metals' vacancies were within 3% of a second program's. The fine mesh's own correction can be 0.6 eV (20 to 60%), so the other methods, which borrow it, aren't wholly independent. The cell's size wasn't tested. Relaxation volumes come from the coarse mesh, and were up to 12% off for five interstitials, and probably about 20% for copper's vacancy, though one doubtful test gave 50%.", "host": {"name": "RuAl", "structure": "CsCl type", "space_group": "Pm-3m (221)", "r²SCAN lattice constants, Å": [2.983, 2.983, 2.983], "r²SCAN bulk modulus, under a uniform stretch with no relaxation, GPa": 222, "supercell": "108 sites, about 13 Å or more from their images", "formation energy, eV per atom": {"r²SCAN": -0.72, "r²SCAN+rVV10": -0.71, "PBEsol": -0.63, "RPBE": -0.64}, "r²SCAN mean Bader charges, e": {"Ru": -2.05, "Al": 2.05}}, "forms": {"as an interstitial": {"solution energy, eV": {"from H₂ gas": {"static": {"r²SCAN": 0.35, "r²SCAN+rVV10": 0.32, "PBEsol": 0.22, "RPBE": 0.5}, "with zero-point energies": {"r²SCAN": 0.46, "r²SCAN+rVV10": 0.43, "PBEsol": 0.33, "RPBE": 0.61}}}, "agreement": "r²SCAN, r²SCAN+rVV10, PBEsol and RPBE put the static solution energy from H₂ gas from 0.22 to 0.50 eV, a spread of 80% of r²SCAN's value.", "log₁₀ of the solubility in this form": {"under H₂": {"100 °C": {"r²SCAN": -8.2, "r²SCAN+rVV10": -7.8, "PBEsol": -6.5, "RPBE": -10.3}, "400 °C": {"r²SCAN": -5.8, "r²SCAN+rVV10": -5.6, "PBEsol": -4.9, "RPBE": -7.0}, "800 °C": {"r²SCAN": -4.7, "r²SCAN+rVV10": -4.6, "PBEsol": -4.1, "RPBE": -5.5}}}, "r²SCAN's lowest form": {"form": "The guest lies 1.63 Å from the nearest site, which is one of Ru.", "guest's nearest atoms' distances, Å": {"Ru": [1.68, 1.68], "Al": [1.83, 1.83]}, "guest's Bader charge, e": -0.52, "guest's Bader volume, Å³": 3.7, "quanta of the guest's vibrations, meV": [132, 134, 227], "relaxation volume, Å³": 3.1, "strain energy of the fixed cell, eV": 0.0, "atoms around the guest (x y z from it, Å)": "Ru 0.66 1.54 0.00; Ru 0.66 -1.54 0.00; Al -0.90 0.00 -1.60; Al -0.90 0.00 1.60; Al 2.15 0.00 -1.51; Al 2.15 0.00 1.51; Ru -2.34 -1.49 0.00; Ru -2.34 1.49 0.00; Ru 0.65 -1.50 2.99; Ru 0.65 1.50 -2.99; Ru 0.65 -1.50 -2.99; Ru 0.65 1.50 2.99; Al -0.86 -2.99 1.50; Al -0.86 2.99 -1.50; Al -0.86 2.99 1.50; Al -0.86 -2.99 -1.50"}}, "at the Al vacancy": {"lone vacancy's formation energy, eV": {"r²SCAN": 3.88, "r²SCAN+rVV10": 3.97, "PBEsol": 3.8, "RPBE": 3.55}, "solution energy, with the making of the vacancy, eV": {"from H₂ gas": {"static": {"r²SCAN": 3.66, "r²SCAN+rVV10": 3.7, "PBEsol": 3.44, "RPBE": 3.5}, "with zero-point energies": {"r²SCAN": 3.71, "r²SCAN+rVV10": 3.76, "PBEsol": 3.5, "RPBE": 3.56}}}, "binding energy, eV": {"static": {"r²SCAN": 0.57, "r²SCAN+rVV10": 0.59, "PBEsol": 0.58, "RPBE": 0.55}, "with zero-point energies": {"r²SCAN": 0.63, "r²SCAN+rVV10": 0.65, "PBEsol": 0.64, "RPBE": 0.61}}, "agreement": "r²SCAN, r²SCAN+rVV10, PBEsol and RPBE put the static binding energy from 0.55 to 0.59 eV, a spread of 7% of r²SCAN's value.", "log₁₀ of the vacancies per host atom that would trap half of the guests": {"100 °C": {"r²SCAN": -8.2, "r²SCAN+rVV10": -8.5, "PBEsol": -8.4, "RPBE": -8.0}, "400 °C": {"r²SCAN": -4.6, "r²SCAN+rVV10": -4.7, "PBEsol": -4.7, "RPBE": -4.4}, "800 °C": {"r²SCAN": -2.9, "r²SCAN+rVV10": -3.0, "PBEsol": -3.0, "RPBE": -2.8}}, "the lone vacancy, in r²SCAN": "Its lowest form found isn't the plain one. Site with no atom of its own within 0.7 Å: Ru (2.6 Å from the emptied site). An atom of Ru (0.3 Å from the emptied site) stands on a site of Al.", "in r²SCAN": {"form": "The guest lies 1.29 Å from the nearest site, which is one of Ru. Site with no atom of its own within 0.7 Å: Ru (1.3 Å from the guest). An atom of Ru (3.3 Å from the guest) stands on a site of Al.", "guest's nearest atoms' distances, Å": {"Ru": [1.65], "Al": [2.14]}, "guest's Bader charge, e": -0.44, "guest's Bader volume, Å³": 5.6, "quanta of the guest's vibrations, meV": [77, 78, 225], "relaxation volume, Å³": 0.2, "strain energy of the fixed cell, eV": 0.0, "atoms around the guest (x y z from it, Å)": "Ru 1.65 0.01 0.01; Al 0.21 -1.50 -1.50; Al 0.21 -1.51 1.52; Al 0.21 1.52 -1.51; Al 0.21 1.52 1.52; Ru -1.30 -2.99 0.01; Ru -1.30 0.01 -2.99; Ru -2.64 1.35 1.35; Ru -1.32 0.03 2.99; Ru -1.32 2.99 0.03; Ru 1.67 -2.98 0.01; Ru 1.67 0.01 -2.98; Ru 1.65 0.01 2.99; Ru 1.65 2.99 0.01; Al -2.78 -1.49 -1.49; Al -2.78 -1.49 1.50; Al -2.78 1.50 -1.49"}}, "at the Ru vacancy": {"lone vacancy's formation energy, eV": {"r²SCAN": 1.81, "r²SCAN+rVV10": 1.9, "PBEsol": 1.77, "RPBE": 1.62}, "solution energy, with the making of the vacancy, eV": {"from H₂ gas": {"static": {"r²SCAN": 1.62, "r²SCAN+rVV10": 1.66, "PBEsol": 1.44, "RPBE": 1.6}, "with zero-point energies": {"r²SCAN": 1.67, "r²SCAN+rVV10": 1.71, "PBEsol": 1.5, "RPBE": 1.65}}}, "binding energy, eV": {"static": {"r²SCAN": 0.54, "r²SCAN+rVV10": 0.56, "PBEsol": 0.54, "RPBE": 0.52}, "with zero-point energies": {"r²SCAN": 0.6, "r²SCAN+rVV10": 0.62, "PBEsol": 0.6, "RPBE": 0.58}}, "agreement": "r²SCAN, r²SCAN+rVV10, PBEsol and RPBE put the static binding energy from 0.52 to 0.56 eV, a spread of 7% of r²SCAN's value.", "log₁₀ of the vacancies per host atom that would trap half of the guests": {"100 °C": {"r²SCAN": -8.1, "r²SCAN+rVV10": -8.4, "PBEsol": -8.2, "RPBE": -7.9}, "400 °C": {"r²SCAN": -4.7, "r²SCAN+rVV10": -4.8, "PBEsol": -4.7, "RPBE": -4.5}, "800 °C": {"r²SCAN": -3.1, "r²SCAN+rVV10": -3.2, "PBEsol": -3.1, "RPBE": -3.0}}, "in r²SCAN": {"form": "The guest lies 1.29 Å from the nearest site, which is one of Ru. Site with no atom of its own within 0.7 Å: Ru (1.3 Å from the guest).", "guest's nearest atoms' distances, Å": {"Ru": [1.65]}, "guest's Bader charge, e": -0.44, "guest's Bader volume, Å³": 5.8, "quanta of the guest's vibrations, meV": [76, 76, 221], "relaxation volume, Å³": -0.3, "strain energy of the fixed cell, eV": 0.0, "atoms around the guest (x y z from it, Å)": "Ru 0.00 0.00 1.65; Al -1.52 1.52 0.21; Al 1.52 -1.52 0.21; Al -1.52 -1.52 0.21; Al 1.52 1.52 0.21; Ru -2.99 0.00 -1.30; Ru 0.00 -2.99 -1.30; Ru 2.99 0.00 -1.30; Ru 0.00 2.99 -1.30; Ru 2.98 0.00 1.67; Ru 0.00 2.98 1.67; Ru -2.98 0.00 1.67; Ru 0.00 -2.98 1.67"}}}, "run_times": ["a perfect crystal, relaxed in r²SCAN in VASP, 4 runs (1 to 2 atoms): 42 to 171 s each on 32 vCPUs (AMD EPYC, Intel Xeon).", "a perfect crystal, relaxed in PBEsol in VASP, 3 runs (1 to 2 atoms): 27 to 61 s each on 32 vCPUs (AMD EPYC).", "a perfect crystal, relaxed in RPBE in VASP, 3 runs (1 to 2 atoms): 25 to 104 s each on 32 vCPUs (AMD EPYC).", "a perfect crystal, relaxed in r²SCAN+rVV10 in VASP, 3 runs (1 to 2 atoms): 52 to 169 s each on 32 vCPUs (AMD EPYC, Intel Xeon).", "a reference gas, relaxed in r²SCAN in VASP, with its vibrations (2 atoms): 197 s on 16 vCPUs (AMD EPYC).", "a reference gas, relaxed in PBEsol in VASP, with its vibrations (2 atoms): 195 s on 16 vCPUs (AMD EPYC).", "a reference gas, relaxed in RPBE in VASP, with its vibrations (2 atoms): 90 s on 16 vCPUs (AMD EPYC).", "a reference gas, relaxed in r²SCAN+rVV10 in VASP, with its vibrations (2 atoms): 550 s on 16 vCPUs (AMD EPYC).", "single points in r²SCAN and r²SCAN+rVV10 in VASP, with Bader charges by critic2, and r²SCAN's levels on the fine mesh, 8 runs (107 to 109 atoms): 3,448 to 6,326 s each on 32 vCPUs (AMD EPYC, Intel Xeon).", "a PBEsol single point in VASP, on the coarse mesh, 8 runs (107 to 109 atoms): 552 to 896 s each on 16 vCPUs (AMD EPYC, Intel Xeon).", "a RPBE single point in VASP, on the coarse mesh, 8 runs (107 to 109 atoms): 715 to 1,167 s each on 16 vCPUs (AMD EPYC, Intel Xeon).", "a search for forms and paths with the learned potential PET-MAD-S 1.6, which only proposes structures (109 atoms): 1,680 s on 8 vCPUs (AMD EPYC).", "a search for forms and paths with the learned potential PET-OMat-S 1.0, which only proposes structures (109 atoms): 901 s on 8 vCPUs (AMD EPYC).", "the choice of the next runs, with any further paths from the learned potential PET-MAD-S 1.6, 5 runs: 2 to 4 s each on 4 vCPUs (AMD EPYC).", "a r²SCAN single point in VASP, to screen a proposed structure, 20 runs (107 to 109 atoms): 516 to 1,638 s each on 16 vCPUs (AMD EPYC, Intel Xeon).", "a r²SCAN relaxation in VASP, with the guest's force constants, 5 runs (108 to 109 atoms): 1,689 to 2,358 s each on 32 vCPUs (AMD EPYC).", "a r²SCAN search for a saddle in VASP, with the guest's force constants and a descent to its ends, 3 runs (109 atoms): 2,029 to 3,166 s each on 32 vCPUs (AMD EPYC, Intel Xeon).", "PBEsol single points in VASP, with and without spin, 4 runs (108 to 109 atoms): 1,005 to 1,556 s each on 16 vCPUs (AMD EPYC, Intel Xeon).", "a search for single sites' forms with the learned potential PET-MAD-S 1.6, which only proposes structures, 2 runs (107 atoms): 273 to 316 s each on 4 vCPUs (AMD EPYC).", "a search for single sites' forms with the learned potential PET-OMat-S 1.0, which only proposes structures, 2 runs (107 atoms): 238 to 246 s each on 4 vCPUs (AMD EPYC).", "a r²SCAN relaxation in VASP, 2 runs (107 atoms): 880 to 1,251 s each on 32 vCPUs (AMD EPYC).", "a search for the guest's forms at a vacancy with the learned potential PET-MAD-S 1.6, which only proposes structures, 4 runs (108 atoms): 130 to 354 s each on 8 vCPUs (AMD EPYC, Intel Xeon).", "a search for the guest's forms at a vacancy with the learned potential PET-OMat-S 1.0, which only proposes structures, 2 runs (108 atoms): 181 to 200 s each on 8 vCPUs (AMD EPYC)."]}